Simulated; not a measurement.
{"material": "R-3m KHoS₂(10-14) on Pm-3m SrTiO₃(110)", "family": "junctions of semiconductors and insulators", "design": {"substrate": "SrTiO3", "film": "KHoS2", "fit": 1}, "method": "One abrupt interface between two stoichiometric slabs in vacuum, at 0 K, with the film strained to the substrate. Indices are on the axes of each space group's standard setting. Each crystal was relaxed beforehand in r²SCAN+rVV10 in VASP. The learned potential PET-MAD ranked its faces and endings, and with D3 chose the arrangement, and but for magnetic metals and some other magnets set the film's thinning and inner displacements and each slab's far face, which DFT holds as they are. r²SCAN+rVV10 in our DFT code (PAW, 480 eV, dipole correction) relaxed up to 6 Å on each side of the interface, and the same atoms of each slab alone, for up to three pairs of endings. The values are those of the pair with the highest work of separation less the cost of its two cuts, which is the potential's less what the bare slabs gain in DFT. Band edges are those of the unstrained bulk crystals in HSE06, plus any spin–orbit shift from r²SCAN in VASP, lined up by the atoms' potentials in each slab's middle, and followed to the interface along any field there.", "check_against_measurements": {"summary": "The valence offsets were compared with published measurements on 103 pairs, whatever face was measured, and the conduction offsets on 40, many of them derived from measured gaps. They were 0.91 and 0.93 eV off (root mean square). Half of the valence offsets were within 0.38 eV, but 19 missed by over 1 eV, and the worst by 3.9 eV. Sorted afterwards, those with a face that is said to be made neutral by a partly filled plane, or with a warning of a field, did no better than predicting no change, and those with a gap of over 6 eV were about 1.2 eV off. The work and the dipole are unchecked. About a fifth of the library was added after this comparison: most of its magnets, ordered alloys and semimetals, every crystal of over 24 atoms, and those with Pr, Nd or a noble gas.", "properties": {"valence offset": {"bar": "missed, with a mean error in a change of 0.92 eV, against a bar of 0.35 and 1.76 for predicting no change", "least_change_taken_as_resolved": "0.95 eV"}, "conduction offset": {"bar": "missed, with a mean error in a change of 0.70 eV, against a bar of 0.35 and 1.42 for predicting no change", "least_change_taken_as_resolved": "0.95 eV"}}}, "known_limit": "Where our DFT code holds a lanthanide's 4f shell in the core, it uses pslibrary's PAW files with an added f projector. That projector was set by agreement with VASP, so a repeat in VASP isn't wholly independent.", "warnings": ["The 4f electrons of Ho are held in the core, as for a trivalent atom, by pslibrary's PAW files with an added f projector that was set by agreement with VASP.", "Nothing tests how far the two crystals would react in time, or whether this interface could be grown. Other faces, endings or oxygen contents can give very different values."], "caution": "Some of these results are doubtful; see the notes after them.", "substrate": {"formula": "SrTiO3", "space_group": "Pm-3m", "lattice_lengths_A": [3.902, 3.902, 3.902], "face": "(110)", "cells_in_the_ending": 1, "outer_planes_before_relaxing": "O, SrTiO at 1.4 Å, O₂ at 2.8 Å (the cut goes through a plane of O₂, and leaves it partly filled, with O)", "on_the_relaxed_bare_face": "each element's outermost atom lies at a depth of 0.0 Å for O, 1.0 Å for Ti and 1.0 Å for Sr", "hse06_gap_eV": 3.34, "r2scan_rvv10_gap_without_spin_orbit_coupling_eV": 2.27, "spin_orbit_coupling_included": true, "bare_ionisation_energy_eV": 7.16, "bare_electron_affinity_eV": 3.82}, "film": {"formula": "KHoS2", "space_group": "R-3m", "lattice_lengths_A": [4.0, 4.0, 21.816], "face": "(10-14)", "cells_in_the_ending": 1, "outer_planes_before_relaxing": "KHoS, S at 0.4 Å, KHoS at 3.0 Å", "on_the_relaxed_bare_face": "each element's outermost atom lies at a depth of 0.0 Å for K, 0.0 Å for S and 0.5 Å for Ho", "note": "The lattice lengths are the unstrained crystal's, and the bare levels the strained film's.", "hse06_gap_eV": 3.18, "r2scan_rvv10_gap_without_spin_orbit_coupling_eV": 2.65, "spin_orbit_coupling_included": true, "bare_ionisation_energy_eV": 5.19, "bare_electron_affinity_eV": 2.01}, "fit": "2 cells of KHoS₂(10-14) on 3 of SrTiO₃(110), with [1-210] along [001], in 64.6 Å² and 161 atoms; the film is strained by −2.4% and −3.9% in the plane and +1.5% along its normal", "values": {"valence_offset_eV": 1.98, "conduction_offset_eV": 1.82, "work_of_separation_J_per_m2": 0.78, "shortest_distance_across_A": 2.22, "interface_dipole_eV": 0.01, "alignment": "staggered (type II), with the lower conduction edge in SrTiO₃ and the higher valence edge in KHoS₂"}, "standard_errors": {}, "definitions": {"valence_offset_eV": "The film's valence edge less the substrate's.", "conduction_offset_eV": "The film's conduction edge less the substrate's.", "work_of_separation_J_per_m2": "The energy to part the interface into two relaxed slabs, with the film still strained.", "shortest_distance_across_A": "The shortest distance between an atom of the substrate and one of the film.", "interface_dipole_eV": "How far joining raises the film's levels against the substrate's, from where a common vacuum level puts them."}, "search": ["the learned potential PET-MAD, with D3's dispersion, relaxed 32 placings, and has a work of separation of 0.85 J/m² for this one", "SrTiO₃ ends, before relaxing and in one cell of its face, in O, SrTiO at 1.4 Å, O₂ at 2.8 Å (the cut goes through a plane of O₂, and leaves it partly filled, with O)", "KHoS₂ ends, before relaxing and in one cell of its face, in KHoS, S at 0.4 Å, KHoS at 3.0 Å", "the potential has no spin, and was given Y in place of Ho"], "other_endings": [], "bonding": "shortest distance across 2.22 Å (Ho–O, the film's atom first); contacts within 1.17 times their covalent radii and 0.7 Å of both atoms' shortest: Ho–O 3.1 per nm² at 2.22–2.34 Å, K–O 1.5 per nm² at 2.50 Å, S–Sr 4.6 per nm² at 3.05–3.30 Å, K–Ti 1.5 per nm² at 3.88 Å", "structure": {"cell_A": [[3.902, 0.0, 0.0], [0.0, 16.555, 0.0], [0.0, 0.0, 53.76]], "symbols": "O Sr Ti O O O Sr Ti O O O Sr Ti O O O Sr Ti O O O Sr Ti O O O Sr Ti O O O Sr Ti O O O Sr Ti O O O Sr Ti O O O Sr Ti O O O Sr Ti O O O Sr Ti O O O Sr Ti O O O Sr Ti O O O Sr Ti O O O Sr Ti O O O Sr Ti O O O Sr Ti O O O Sr Ti O O O Sr Ti O O O Sr Ti O O S K Ho S S K Ho S S K Ho S S K Ho S S K Ho S S K Ho S S K Ho S S K Ho S S K Ho S S K Ho S S K Ho S S K Ho S S K Ho S S K Ho S", "substrate_atoms": 105, "positions_from_the_learned_potential_A": [[1.95, 4.44, 7.31], [0.0, 0.07, 8.39], [1.95, 3.03, 8.33], [0.0, 2.6, 8.21], [1.95, 1.2, 9.62], [1.95, 3.96, 9.88], [0.0, 2.79, 11.16], [1.95, 0.07, 11.11], [0.0, 16.54, 11.12], [1.95, 4.14, 12.5], [1.95, 1.38, 12.5], [0.0, 0.0, 13.88], [1.95, 2.76, 13.88], [0.0, 2.76, 13.88], [1.95, 1.38, 15.26], [1.95, 4.14, 15.26], [0.0, 2.76, 16.64], [1.95, 0.0, 16.64], [0.0, 0.0, 16.64], [1.95, 4.14, 18.02], [1.95, 1.38, 18.02], [0.0, 0.0, 19.4], [1.95, 2.76, 19.4], [0.0, 2.76, 19.4], [1.96, 1.43, 20.87], [1.95, 4.19, 20.72], [3.9, 2.81, 22.0], [1.91, 16.54, 22.15], [0.01, 16.53, 22.12], [1.95, 3.9, 23.32], [1.96, 0.96, 23.79], [0.0, 16.51, 25.09], [1.94, 2.7, 24.64], [0.0, 2.52, 24.67], [1.96, 3.74, 26.11], [1.95, 9.96, 7.31], [0.0, 5.59, 8.39], [1.95, 8.55, 8.33], [0.0, 8.12, 8.21], [1.95, 6.72, 9.62], [1.95, 9.48, 9.88], [0.0, 8.31, 11.16], [1.95, 5.58, 11.11], [0.0, 5.5, 11.12], [1.95, 9.66, 12.5], [1.95, 6.9, 12.5], [0.0, 5.52, 13.88], [1.95, 8.28, 13.88], [0.0, 8.28, 13.88], [1.95, 6.9, 15.26], [1.95, 9.66, 15.26], [0.0, 8.28, 16.64], [1.95, 5.52, 16.64], [0.0, 5.52, 16.64], [1.95, 9.66, 18.02], [1.95, 6.9, 18.02], [0.0, 5.52, 19.4], [1.95, 8.28, 19.4], [0.0, 8.28, 19.4], [1.95, 6.96, 20.92], [1.95, 9.67, 20.74], [3.9, 8.28, 22.12], [1.96, 5.58, 22.24], [3.9, 5.51, 22.2], [1.95, 9.35, 23.43], [1.95, 6.55, 23.88], [0.0, 5.29, 25.15], [1.95, 8.41, 24.95], [3.9, 8.02, 25.12], [1.95, 9.84, 26.09], [1.95, 15.47, 7.31], [0.0, 11.11, 8.39], [1.95, 14.07, 8.33], [0.0, 13.64, 8.21], [1.95, 12.24, 9.62], [1.95, 15.0, 9.88], [0.0, 13.83, 11.16], [1.95, 11.1, 11.11], [0.0, 11.02, 11.12], [1.95, 15.18, 12.5], [1.95, 12.42, 12.5], [0.0, 11.04, 13.88], [1.95, 13.8, 13.88], [0.0, 13.8, 13.88], [1.95, 12.42, 15.26], [1.95, 15.18, 15.26], [0.0, 13.8, 16.64], [1.95, 11.04, 16.64], [0.0, 11.04, 16.64], [1.95, 15.18, 18.02], [1.95, 12.42, 18.02], [0.0, 11.04, 19.4], [1.95, 13.8, 19.4], [0.0, 13.8, 19.4], [1.95, 12.43, 20.88], [1.96, 15.22, 20.68], [3.89, 13.81, 22.09], [1.94, 11.06, 22.18], [0.01, 10.94, 22.19], [1.95, 14.89, 23.24], [1.96, 12.09, 23.74], [0.0, 11.08, 24.95], [1.95, 13.94, 24.78], [0.0, 13.69, 24.69], [1.95, 15.28, 25.91], [0.01, 6.81, 46.41], [1.96, 4.47, 46.45], [1.96, 0.26, 45.97], [0.01, 2.16, 45.98], [1.96, 0.33, 43.32], [0.01, 6.3, 43.24], [0.01, 2.22, 43.21], [1.96, 4.05, 43.0], [0.01, 2.13, 40.44], [1.96, 16.41, 40.22], [1.96, 4.0, 40.22], [0.01, 5.87, 39.99], [1.96, 3.91, 37.48], [0.01, 1.64, 37.25], [0.01, 5.78, 37.25], [1.96, 15.93, 37.03], [0.01, 5.7, 34.51], [1.96, 3.43, 34.28], [1.96, 15.84, 34.28], [0.01, 1.16, 34.06], [1.96, 15.76, 31.5], [0.01, 5.19, 31.36], [0.01, 1.07, 31.17], [1.96, 2.9, 31.06], [0.01, 1.06, 28.32], [1.96, 15.09, 28.4], [1.96, 3.06, 28.23], [0.01, 4.86, 28.29], [0.01, 15.09, 46.41], [1.96, 12.75, 46.45], [1.96, 8.54, 45.97], [0.01, 10.44, 45.98], [1.96, 8.61, 43.32], [0.01, 14.58, 43.24], [0.01, 10.5, 43.21], [1.96, 12.33, 43.0], [0.01, 10.4, 40.44], [1.96, 8.14, 40.22], [1.96, 12.28, 40.22], [0.01, 14.15, 39.99], [1.96, 12.19, 37.48], [0.01, 9.92, 37.25], [0.01, 14.06, 37.25], [1.96, 7.65, 37.03], [0.01, 13.97, 34.51], [1.96, 11.71, 34.28], [1.96, 7.57, 34.28], [0.01, 9.44, 34.06], [1.96, 7.48, 31.6], [0.01, 13.45, 31.21], [0.01, 9.36, 31.33], [1.96, 11.21, 31.04], [0.01, 9.12, 28.7], [1.96, 7.0, 28.53], [1.96, 10.85, 28.21], [0.0, 12.62, 27.66]], "relaxed_positions_A": [[1.95, 4.44, 7.31], [0.0, 0.07, 8.39], [1.95, 3.03, 8.33], [0.0, 2.6, 8.21], [1.95, 1.2, 9.62], [1.95, 3.96, 9.88], [0.0, 2.79, 11.16], [1.95, 0.07, 11.11], [0.0, 16.54, 11.12], [1.95, 4.14, 12.5], [1.95, 1.38, 12.5], [0.0, 0.0, 13.88], [1.95, 2.76, 13.88], [0.0, 2.76, 13.88], [1.95, 1.38, 15.26], [1.95, 4.14, 15.26], [0.0, 2.76, 16.64], [1.95, 0.0, 16.64], [0.0, 0.0, 16.64], [1.95, 4.14, 18.02], [1.95, 1.38, 18.02], [0.0, 0.0, 19.4], [1.95, 2.76, 19.4], [0.0, 2.76, 19.4], [1.95, 1.43, 20.86], [1.95, 4.19, 20.71], [3.9, 2.8, 22.0], [1.93, 16.54, 22.17], [0.01, 16.54, 22.1], [1.95, 3.9, 23.3], [1.95, 0.95, 23.8], [-0.0, 16.52, 25.14], [1.95, 2.7, 24.63], [0.0, 2.53, 24.63], [1.95, 3.73, 26.09], [1.95, 9.96, 7.31], [0.0, 5.59, 8.39], [1.95, 8.55, 8.33], [0.0, 8.12, 8.21], [1.95, 6.72, 9.62], [1.95, 9.48, 9.88], [0.0, 8.31, 11.16], [1.95, 5.58, 11.11], [0.0, 5.5, 11.12], [1.95, 9.66, 12.5], [1.95, 6.9, 12.5], [0.0, 5.52, 13.88], [1.95, 8.28, 13.88], [0.0, 8.28, 13.88], [1.95, 6.9, 15.26], [1.95, 9.66, 15.26], [0.0, 8.28, 16.64], [1.95, 5.52, 16.64], [0.0, 5.52, 16.64], [1.95, 9.66, 18.02], [1.95, 6.9, 18.02], [0.0, 5.52, 19.4], [1.95, 8.28, 19.4], [0.0, 8.28, 19.4], [1.95, 6.96, 20.9], [1.95, 9.67, 20.73], [3.9, 8.27, 22.13], [1.95, 5.58, 22.24], [3.9, 5.52, 22.17], [1.95, 9.37, 23.41], [1.95, 6.55, 23.86], [0.0, 5.27, 25.16], [1.95, 8.43, 24.94], [3.9, 8.05, 25.07], [1.95, 9.85, 26.07], [1.95, 15.47, 7.31], [0.0, 11.11, 8.39], [1.95, 14.07, 8.33], [0.0, 13.64, 8.21], [1.95, 12.24, 9.62], [1.95, 15.0, 9.88], [0.0, 13.83, 11.16], [1.95, 11.1, 11.11], [0.0, 11.02, 11.12], [1.95, 15.18, 12.5], [1.95, 12.42, 12.5], [0.0, 11.04, 13.88], [1.95, 13.8, 13.88], [0.0, 13.8, 13.88], [1.95, 12.42, 15.26], [1.95, 15.18, 15.26], [0.0, 13.8, 16.64], [1.95, 11.04, 16.64], [0.0, 11.04, 16.64], [1.95, 15.18, 18.02], [1.95, 12.42, 18.02], [0.0, 11.04, 19.4], [1.95, 13.8, 19.4], [0.0, 13.8, 19.4], [1.95, 12.43, 20.86], [1.95, 15.22, 20.68], [3.9, 13.8, 22.09], [1.95, 11.05, 22.17], [0.0, 10.95, 22.16], [1.95, 14.89, 23.23], [1.95, 12.09, 23.72], [0.0, 11.08, 24.96], [1.95, 13.94, 24.77], [0.0, 13.7, 24.66], [1.95, 15.28, 25.9], [0.0, 6.85, 46.35], [1.96, 4.51, 46.39], [1.95, 0.3, 45.91], [0.0, 2.2, 45.92], [1.95, 0.37, 43.26], [0.01, 6.34, 43.17], [0.0, 2.26, 43.15], [1.96, 4.09, 42.94], [0.0, 2.17, 40.38], [1.95, 16.46, 40.16], [1.95, 4.04, 40.16], [0.0, 5.91, 39.93], [1.95, 3.95, 37.42], [0.0, 1.68, 37.19], [0.0, 5.82, 37.19], [1.96, 15.97, 36.97], [0.0, 5.74, 34.45], [1.95, 3.47, 34.22], [1.95, 15.89, 34.22], [0.0, 1.2, 34.0], [1.95, 15.8, 31.45], [0.0, 5.22, 31.34], [0.0, 1.1, 31.18], [1.95, 2.91, 31.0], [0.0, 1.09, 28.24], [1.96, 15.07, 28.39], [1.95, 3.07, 28.22], [0.0, 4.87, 28.24], [0.0, 15.13, 46.35], [1.96, 12.79, 46.39], [1.95, 8.58, 45.91], [0.0, 10.48, 45.92], [1.95, 8.65, 43.26], [0.01, 14.62, 43.17], [0.0, 10.54, 43.15], [1.96, 12.37, 42.94], [0.0, 10.44, 40.38], [1.95, 8.18, 40.16], [1.95, 12.32, 40.16], [0.0, 14.19, 39.93], [1.95, 12.23, 37.42], [0.0, 9.96, 37.19], [0.0, 14.1, 37.19], [1.96, 7.69, 36.97], [0.0, 14.01, 34.45], [1.95, 11.75, 34.22], [1.95, 7.61, 34.22], [0.0, 9.48, 34.0], [1.95, 7.53, 31.55], [0.0, 13.47, 31.24], [0.0, 9.38, 31.3], [1.95, 11.22, 30.96], [0.0, 9.12, 28.65], [1.95, 7.0, 28.55], [1.95, 10.84, 28.2], [0.0, 12.61, 27.6]], "largest_force_eV_per_A": 0.008}, "notes_on_the_results": {"warnings": ["SrTiO₃'s bare levels, and so the dipole, are those of its partly filled plane, and may be far from a real surface's. So may the line-up, where the crystals hardly bond.", "In the slab of KHoS₂, the elements' potentials have shifted from the bulk's by amounts that differ by 0.32 eV, and their mean places its edges."]}, "run_times": ["structure search with the learned potential PET-MAD and D3 (161 atoms): 320 s on 16 vCPUs (AMD EPYC).", "r²SCAN+rVV10 potentials and edges of a bulk crystal in our DFT code, 2 runs (4 to 5 atoms): 4 to 6 s each on 16 vCPUs (AMD EPYC).", "HSE06 band edges of a bulk crystal in our DFT code (5 atoms): 5 s on 16 vCPUs (Intel Xeon).", "HSE06 band edges of a bulk crystal in our DFT code (4 atoms): 18 s on 16 vCPUs (AMD EPYC).", "r²SCAN+rVV10 relaxation of a slab in our DFT code, 3 runs (56 to 161 atoms): 48 to 605 s each on 16 vCPUs (AMD EPYC).", "r²SCAN+rVV10 single point of a slab in our DFT code, 3 runs (56 to 161 atoms): 29 to 190 s each on 16 vCPUs (AMD EPYC)."]}